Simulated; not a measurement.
{"series": "Adsorption of the compounds MMe3 on hydroxylated α-Al₂O₃(0001), with 15.3 bridging OH per nm², beyond DFT", "what_changes": "the central atom M", "about": "These values are gathered from the members' own records, and the series may have further members that aren't given here. A pair of members is compared in the methods that have both. The methods disagree on it if two put it in opposite orders, each by more than any stated margin, and it's otherwise too close to tell if one is within that margin. Signs are counted likewise. A percentage is null where the mean size is within the margin. Agreement between methods doesn't show that they're right.", "quantities": [{"quantity": "adsorption energy, in eV", "methods_and_checks": ["Plane-wave PAW DFT, with one adsorbate in a periodic slab's cell. A learned potential proposed the poses, r²SCAN+rVV10 relaxed the best, and the other functionals took its lowest structure, which they relaxed again on metals and left as it was elsewhere, so another form may be lower in them. Each value is for the lowest structure found in which the adsorbate stays whole, counted from the clean slab and the free adsorbate, and is negative for binding. A member that reacted in every start, or in effect in its lowest structure, is missing. Reactions weren't searched for and no barrier was calculated, so a member with no remark on a lower product may be only metastable too. Members can also differ in their cell, as each one's coverage shows, and unlike surfaces in their slab's thickness and in how fully they're ended. The methods beyond DFT are single points on r²SCAN+rVV10's structures. The RPA takes the whole slab and PBEsol's orbitals, and rSE adds renormalised single excitations. A CCSD(T)-corrected value is RPA+rSE's on the slab, or failing that r²SCAN+rVV10's, plus CCSD(T)'s difference from it on a capped cluster."], "members": [{"member": "AlMe3", "note": "0.7 per nm²; Al bonded to the surface's O at 1.93 Å; counted from the monomer, though its vapour can be largely dimers; in r²SCAN+rVV10 its class is unchecked against measurements; in RPA+rSE its class is unchecked against measurements", "RPA+rSE": -1.57, "RPA": -1.37, "r²SCAN+rVV10": -1.71, "rev-vdW-DF2": -1.49, "RPBE-D3": -1.49, "HSE06-D3": -1.78, "ωB97M-V": -1.71}, {"member": "GaMe3", "note": "0.7 per nm²; Ga bonded to the surface's O at 2.12 Å; in r²SCAN+rVV10 its class is unchecked against measurements; in RPA+rSE its class is unchecked against measurements", "RPA+rSE": -1.12, "RPA": -0.89, "r²SCAN+rVV10": -1.2, "rev-vdW-DF2": -0.99, "RPBE-D3": -1.0, "HSE06-D3": -1.24, "ωB97M-V": -1.2}, {"member": "InMe3", "note": "0.7 per nm²; In bonded to the surface's O at 2.33 Å; in r²SCAN+rVV10 its class is unchecked against measurements; in RPA+rSE its class is unchecked against measurements", "RPA+rSE": -1.18, "RPA": -0.95, "r²SCAN+rVV10": -1.29, "rev-vdW-DF2": -1.06, "RPBE-D3": -1.07, "HSE06-D3": -1.35, "ωB97M-V": -1.3}], "agreement": {"margin": 0.05, "all methods": {"on_each_member's_sign": {"agree": 3, "disagree": 0}, "on_each_pair's_order": {"agree": 3, "disagree": 0}}, "RPA against RPA+rSE": {"on_each_member's_sign": {"agree": 3, "disagree": 0}, "on_each_pair's_order": {"agree": 3, "disagree": 0}, "mean_difference": 0.22, "mean_absolute_difference_as_percent_of_the_mean_size": 17.1, "mean_absolute_difference_in_changes_between_members_as_percent_of_their_mean_size": 6.7}, "r²SCAN+rVV10 against RPA+rSE": {"on_each_member's_sign": {"agree": 3, "disagree": 0}, "on_each_pair's_order": {"agree": 3, "disagree": 0}, "mean_difference": -0.11, "mean_absolute_difference_as_percent_of_the_mean_size": 8.5, "mean_absolute_difference_in_changes_between_members_as_percent_of_their_mean_size": 13.3}, "rev-vdW-DF2 against RPA+rSE": {"on_each_member's_sign": {"agree": 3, "disagree": 0}, "on_each_pair's_order": {"agree": 3, "disagree": 0}, "mean_difference": 0.11, "mean_absolute_difference_as_percent_of_the_mean_size": 8.5, "mean_absolute_difference_in_changes_between_members_as_percent_of_their_mean_size": 11.1}, "RPBE-D3 against RPA+rSE": {"on_each_member's_sign": {"agree": 3, "disagree": 0}, "on_each_pair's_order": {"agree": 3, "disagree": 0}, "mean_difference": 0.103, "mean_absolute_difference_as_percent_of_the_mean_size": 8.0, "mean_absolute_difference_in_changes_between_members_as_percent_of_their_mean_size": 8.9}, "HSE06-D3 against RPA+rSE": {"on_each_member's_sign": {"agree": 3, "disagree": 0}, "on_each_pair's_order": {"agree": 3, "disagree": 0}, "mean_difference": -0.167, "mean_absolute_difference_as_percent_of_the_mean_size": 12.9, "mean_absolute_difference_in_changes_between_members_as_percent_of_their_mean_size": 20.0}, "ωB97M-V against RPA+rSE": {"on_each_member's_sign": {"agree": 3, "disagree": 0}, "on_each_pair's_order": {"agree": 3, "disagree": 0}, "mean_difference": -0.113, "mean_absolute_difference_as_percent_of_the_mean_size": 8.8, "mean_absolute_difference_in_changes_between_members_as_percent_of_their_mean_size": 13.3}}}]}